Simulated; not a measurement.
{"reaction": "HfI4 + Si(O)(OSiH3)2 → Hf(OSiI(OSiH3)2)I3", "site": "Si(O)(OSiH3)2 stands for a silanone, which is an Si=O. The surface is silica.", "what": "Addition across Si=O. It breaks Hf–I, and makes Hf–O and Si–I.", "about": "In area-selective deposition, unwanted growth often starts at a few sites or flaws of the surface that should stay bare. This is one first reaction at such a site, of a precursor, a fragment of one, an inhibitor, a co-reactant or a by-product. The second reactant is a small molecule that stands for one site of a surface, and its other groups only cap the bonds that would go on into the solid. It's free in the gas, so it lacks the solid's stiffness, crowding and neighbouring sites, and a cap that bends round and binds can set a value or a trend. Each molecule is taken as a monomer, though some dimerise, as many of Al's do. The entropies and rates are those of two free molecules, so they don't give a chance of sticking to a surface. The reaction was listed by rule, so the same pair may react faster in another way, and its molecules may never have been made. A complex may be held by a cap, and needn't be the lowest. Formulas show which atoms were joined at the start, and no multiple bonds.", "method": {"program": "PySCF 2.15.1, in Gaussian basis sets with density fitting. Elements beyond Kr have scalar-relativistic core potentials, and lighter ones no relativity.", "search": "The learned potential OrbMol-v2 searched each molecule's shapes, conformers and spins. It sought the path from random guesses with the bonds half made, and by drawing the free molecules together, and followed each saddle down on both sides. Isomers of one complex are taken to interconvert freely.", "structures": "The lowest few forms of each molecule and the lowest path's saddles were relaxed in ωB97X-D3(BJ), in def2-TZVP with def2-SVP on C and H. So were that path's intermediates, and the reactants' complex and the deepest one where the potential binds them by over 34 kJ/mol, in one whole spin. That functional also gave the harmonic vibrations (by finite differences), the dipoles, the Mayer bond orders and the Hirshfeld charges, whose free atoms are spherical, spin-restricted Hartree–Fock ones.", "energies": "Single points on those structures in def2-TZVPD, with no counterpoise correction. ωB97M-V is the main method, and each molecule has the spin that is lowest in it. Open shells are unrestricted, and so is a singlet saddle, pair's complex or molecule with a partly filled d shell, where ωB97X-D3(BJ) finds that lower. Those states were tested for stability only in that functional, from which the others start. The d⁰ molecules of Cr, Ru and Os were tested too, unless a doubt says otherwise, but are taken as open shells only where all four functionals prefer that by 8 kJ/mol or more, since exact exchange favours it. Other singlet molecules are restricted and untested. r²SCAN has no exact exchange, and usually puts barriers too low. Spin–orbit coupling is left out, but for the levels of free O, OH and halogen atoms, which are from separate first-order PBE0 runs in our DFT code.", "thermal_terms": "Ideal gases at 1 bar, of rigid rotors with unscaled harmonic vibrations, each in one conformer. The entropy of modes under about 100 cm⁻¹ is damped by Grimme's formula. All the methods share these terms.", "rates": "Transition-state theory from the free reactants over each saddle, with Eckart's tunnelling. That is in series with their meeting, as hard spheres 5 Å across, and with the products' parting, by detailed balance with such a meeting (or for a single product, with its falling apart at kT/h). They're forward rates, in the limit of high pressure, with any complex in a steady state. An error of 10 kJ/mol changes one eightfold at 300 °C. The shared entropies' error can be tenfold too, and isn't in the spread."}, "known_errors": ["Against measurements on small molecules, ωB97M-V missed three of our five marks. Its reaction enthalpies are off by 7 kJ/mol on average (8%) in 27 cases with no transition metal, which passed, and by 20 (24%) in 14 with one, which missed. Its 16 rates of abstraction are off threefold on average, which passed. Its 12 other rates are off twentyfold, and their changes between like cases by 106%, which missed. The worst are its only two of transition metals: Ti(NMe2)4 with NH3 is ten million times too slow, for no known reason, and Fe(CO)4 with H2, which changes spin, 20,000 times too fast. Its 20 activation energies are off by 7 kJ/mol (42%), which missed. In that order CCSD(T), which lacks that Ti case, is off by 6%, 16%, elevenfold, eightfold and 21%. Four more cases have no calculated rate. Nearly all the rates are of silanes and germanes, and none is of Mo, W, Ru, Rh or Ir, nor of an exchange between centres, a silylation, an addition to an oxo or a transfer of O.", "In 47 random cases with a rate, most of them small, a separate search from other random starts gave one over ten times higher in 1 (2%), by 300,000 times, and over ten times lower in 2.", "DFT refines only the potential's lowest saddle for a stage, unless that fails. ", "No site's model was checked against a measurement on a surface. So a small difference between two sites may be chance."], "molecules": {"HfI4": {"spin": "singlet", "reacting_bonds": ["Hf–I 2.64 Å, order 1.26"], "charges_e": ["Hf +0.39"], "dipole_D": 0.0, "symmetry_number": 12}, "Si(O)(OSiH3)2": {"spin": "singlet", "dipole_D": 2.97, "symmetry_number": 2}, "Hf(OSiI(OSiH3)2)I3": {"spin": "singlet", "reacting_bonds": ["Hf–O 1.90 Å, order 1.10", "Si–I 2.41 Å, order 1.12"], "charges_e": ["Hf +0.55", "Si +0.52"], "dipole_D": 1.09, "symmetry_number": 1}}, "the_parted_bond_in_the_product": "Hf–I 4.66 Å, order 0.00", "reaction_enthalpy_at_298_K_kJ_mol": {"ωB97M-V": -297.4, "PW6B95-D3(BJ)": -291.8, "PBE0-D3(BJ)": -296.5, "r²SCAN-D4": -287.0, "range": "10.4 kJ/mol, 4% of their mean size", "signs": "agree"}, "of_which_zero_point_kJ_mol": 4.9, "reaction_entropy_at_298_K_J_mol_K": -169.8, "ωB97M-V_reaction_free_energy_at_1_bar_kJ_mol": {"100 °C": -233.4, "200 °C": -215.6, "300 °C": -197.9, "400 °C": -180.3}, "paths": [{"whole_spin": "singlet", "tries": 88, "path": "The lowest found. A lower one may exist.", "stages": [{"no_barrier": "On the potential the free reactants can fall together into the product with no barrier. ωB97X-D3(BJ) single points at 24 places on that approach, from +7 to -294 kJ/mol over those molecules in their lowest spins, show none over 4 kJ/mol, though one between two of them wouldn't show, and that functional and basis tend to bind more than ωB97M-V does."}], "lowest_complexes_found": [{"what": "the reactants' complex", "enthalpy_over_the_free_reactants_at_298_K_kJ_mol": {"ωB97M-V": -91.6, "PW6B95-D3(BJ)": -106.3, "PBE0-D3(BJ)": -96.6, "r²SCAN-D4": -76.9, "range": "29.4 kJ/mol, 32% of their mean size", "signs": "agree"}, "entropy_at_298_K_J_mol_K": -206.4, "parting": ["Hf–I 2.92 Å, order 0.62"], "forming": ["Hf–O 4.55 Å, order 0.00", "Si–I 2.53 Å, order 0.77"], "other_bonds_between_the_two": ["Hf–Si 3.51 Å, order 0.13", "Hf–H 2.20 Å, order 0.21", "Hf–O 2.16 Å, order 0.47"], "charge_on_the_first_reactants_atoms_e": 0.17}]}], "rates": {"no_saddle": "The methods enter only by the reaction's free energy, so their agreement says nothing of the rate's error.", "°C": [100, 200, 300, 400], "log10_rate_constant_cm3_per_molecule_and_s": {"hard spheres": [-9.7, -9.6, -9.6, -9.6]}, "ωB97M-V_log10_chance_per_collision": [0.0, 0.0, 0.0, 0.0], "ωB97M-V_limited_at_300_°C_by": "the reactants' meeting, so this is only a ceiling, and the need to line up can make the real rate far lower"}, "run_times": ["search over shapes, conformers and spins, with the learned potential OrbMol-v2, 3 runs (5 to 17 atoms): 14 to 85 s each on 4 vCPUs (AMD EPYC).", "ωB97X-D3(BJ) relaxations and vibrations, and single points in four functionals, in PySCF, 2 runs (5 to 12 atoms): 308 to 532 s each on 8 vCPUs (AMD EPYC).", "ωB97X-D3(BJ) relaxations and vibrations, and single points in four functionals, in PySCF (17 atoms): 4,364 s on 32 vCPUs (Intel Xeon).", "search for a reaction's path, with the learned potential OrbMol-v2 (17 atoms): 288 s on 16 vCPUs (Intel Xeon).", "ωB97X-D3(BJ) single points along a path, in PySCF (17 atoms): 1,300 s on 32 vCPUs (Intel Xeon).", "ωB97X-D3(BJ) relaxation of a complex, its vibrations, and single points in four functionals, in PySCF (17 atoms): 2,875 s on 32 vCPUs (AMD EPYC)."]}